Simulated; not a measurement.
{"formula": "Sc6Ni13Ga4", "space_group": "Im-3m", "property": "Bader charges", "method": {"name": "r²SCAN, with Bader's analysis of the density", "program": "our DFT code", "known_error": "In our tests on over 100 crystals, our DFT code's and VASP's mean charges of an element differed by 0.01 e in the median, and by about 0.3 e at most, in perchlorates, where our DFT code's match a calculation with all the electrons."}, "notes": ["Sites are numbered by element in the order of the structure's list, and are given only where an element's atoms differ by 0.05 e or more.", "A Bader charge is not an oxidation state: in a salt it's usually smaller, and in an alloy it also counts how the atoms share the space.", "Our own script averages the atoms' charges, and gives any maximum of the density on a bond between two like atoms of a non-metal or metalloid to those atoms.", "Electrons between the atoms, as in an electride, count as an atom's unless the density has a maximum there."], "structure": {"cell": {"a": 8.597}, "sites": [["Sc", "12e", 0.2958, 0, 0], ["Ni", "2a", 0, 0, 0], ["Ni", "24h", 0, 0.3394, 0.3394], ["Ga", "8c", 0.25, 0.25, 0.25]], "relaxed_in": "r²SCAN", "starting_structure": "a guess, made by putting other elements into another crystal's structure, and relaxing or resizing it with learned potentials"}, "values": {"mean_charges_e": {"Sc": 1.55, "Ni": -0.69, "Ga": -0.09}, "charges_of_unlike_sites_e": {"Ni1": -1.96, "Ni2": -0.58}, "mean_basin_volumes_Å3": {"Sc": 10.7, "Ni": 14.7, "Ga": 15.6}}, "ground_state": {"method": "r²SCAN", "program": "our DFT code", "energy_above_hull_meV_per_atom": 0, "magnetic_order": "none"}, "run_times": {"this_property": ["Our DFT code, r²SCAN single point with Bader charges (23 atoms, 7×7×7 k-mesh): 66 s on 4 vCPUs (Intel Xeon)."]}}